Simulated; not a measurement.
{"formula": "Ra2OsO6", "space_group": "Fm-3m", "property": "orbital make-up of the electronic states", "method": {"name": "r²SCAN, with Löwdin's projections of the states", "program": "our DFT code", "known_error": "In our tests on 61 crystals, our DFT code and VASP agreed within 0.05 eV on a centre and 1 point on a share nine times in ten, but another choice of orbitals often changes a share by 10 to 60% of itself, and typically moves a centre by 0.1 eV, or by 0.3 for an early metal's d and 0.7 for a metal's p."}, "notes": ["Our DFT code projects the states on free atoms' orbitals, made orthogonal by Löwdin's method, and our own script averages over energy, so counts and shares are approximate.", "A shell's centre is the mean energy of the middle 80% of its filled states, over all its element's atoms, and its marks are the means around their 10% and 90% points. Its count includes its share of the bonds, so a formally empty shell has one too.", "What a shell has below the lowest energy that is counted, as in the 2s bands of N, O and F, is left out, so its count can be short.", "Energies are from the valence-band top, and states are counted down to −12 eV. A shell may have gaps between its marks, so its centre is a mean and needn't be a level. Weight in a distant band can pull a mark far out, and the centre too.", "The shares of the highest filled and the lowest empty state are means over any states that are degenerate with them. Those within 0.3 eV can differ, since a flatter band nearby can outweigh that state.", "The rest of the states lies in shells that aren't named, such as most elements' outer s, or in no orbital, as between the atoms. Most metals' empty p shells aren't projected on, so their neighbours' counts and shares take in part of that weight.", "The empty d shell of Ra is projected on for the shares, and not for the counts.", "The d shell of Ra is wide enough to take in part of the neighbours' states, so its weight in the filled states can be too high.", "These states are calculated without spin–orbit coupling, which would split Os 5d.", "The remaining notes are on the crystal's structure and ground state.", "Nearly all the compounds of Ra from which the hull is built are copies of like elements' compounds, so a missing competing phase is likelier than usual.", "The gap in r²SCAN is typically 20 to 30% too narrow, by our tests."], "values": {"filled_shells": {"Os 5d": {"electrons_per_atom": 4.6, "centre_eV": -5.17, "lower_mark_eV": -6.0, "upper_mark_eV": -4.9}, "O 2p": {"electrons_per_atom": 4.9, "centre_eV": -1.74, "lower_mark_eV": -5.2, "upper_mark_eV": -0.2}}, "shares_within_0.3_eV_of_the_valence_band_top_percent": {"O 2p": 96, "Ra 6d": 2, "the rest": 2}, "shares_within_0.3_eV_of_the_conduction_band_bottom_percent": {"Os 5d": 46, "O 2p": 38, "Ra 6d": 12, "the rest": 4}, "shares_of_the_highest_filled_state_percent": {"O 2p": 99, "the rest": 1}, "shares_of_the_lowest_empty_state_percent": {"Os 5d": 48, "O 2p": 33, "Ra 6d": 15, "the rest": 4}}, "structure": {"cell": {"a": 8.4}, "sites": [["Ra", "8c", 0.25, 0.25, 0.25], ["Os", "4a", 0, 0, 0], ["O", "24e", 0.2202, 0, 0]], "relaxed_in": "r²SCAN", "starting_structure": "a guess, made by putting other elements into another crystal's structure, with its cell estimated from like compounds, by learned potentials and a fit to DFT's volumes"}, "ground_state": {"method": "r²SCAN", "program": "our DFT code", "energy_above_hull_meV_per_atom": 0, "magnetic_order": "none"}, "run_times": {"this_property": ["Our DFT code, r²SCAN single point with density of states, 2 runs (9 atoms, 5×5×5 k-mesh, 12×12×12 k-mesh for the density of states): 5 to 9 s each on 16 vCPUs (Intel Xeon).", "Of these, the runs added for the analysis of the shells (methods run: r²SCAN) used 80 vCPU-seconds.", "Of these, the runs added for the analysis of the band edges (methods run: r²SCAN) used 2.4 vCPU-minutes.", "A calculation may also rest on runs that weren't added for it."]}}